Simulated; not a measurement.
{"series": "Adsorption of AlMe3 on rutile TiO₂(110)", "what_changes": "how the surface is ended", "about": "These values are gathered from the members' own records, and the series may have further members that aren't given here. A pair of members is compared in the methods that have both. The methods disagree on it if two put it in opposite orders, each by more than any stated margin, and it's otherwise too close to tell if one is within that margin. Signs are counted likewise. A percentage is null where the mean size is within the margin. Agreement between methods doesn't show that they're right.", "quantities": [{"quantity": "adsorption energy, in eV", "methods_and_checks": ["Plane-wave PAW DFT, with one adsorbate in a periodic slab's cell. A learned potential proposed the poses, r²SCAN+rVV10 relaxed the best, and the other functionals took its lowest structure, which they relaxed again on metals and left as it was elsewhere, so another form may be lower in them. Each value is for the lowest structure found in which the adsorbate stays whole, counted from the clean slab and the free adsorbate, and is negative for binding. A member that reacted in every start, or in effect in its lowest structure, is missing. Reactions weren't searched for and no barrier was calculated, so a member with no remark on a lower product may be only metastable too. Members can also differ in their cell, as each one's coverage shows, and unlike surfaces in their slab's thickness and in how fully they're ended."], "members": [{"member": "bare rutile TiO₂(110)", "note": "0.9 per nm²; C bonded to the surface's Ti at 2.17 Å, with 1 Al–C bond much stretched; counted from the monomer, though its vapour can be largely dimers; the search also met a lower product of a reaction, at -3.46 eV in r²SCAN+rVV10; its class is unchecked against measurements; its own record has a doubt", "r²SCAN+rVV10": -1.56, "rev-vdW-DF2": -1.26, "RPBE-D3": -1.27, "HSE06-D3": -1.73, "ωB97M-V": -1.67}, {"member": "chlorinated rutile TiO₂(110), with 2.6 terminal Cl and 2.6 bridging Cl per nm²", "note": "0.9 per nm²; C bonded to the surface's Ti at 2.16 Å; counted from the monomer, though its vapour can be largely dimers; the search also met a lower product of a reaction, at -3.41 eV in r²SCAN+rVV10; that product may have a partly filled band, so its energy may depend more than usual on the coverage; its class is unchecked against measurements; its own record has a doubt", "r²SCAN+rVV10": -1.18, "rev-vdW-DF2": -0.93, "RPBE-D3": -0.99, "HSE06-D3": -1.35, "ωB97M-V": -1.29}, {"member": "fluorinated rutile TiO₂(110), with 5.2 terminal F and 5.2 bridging F per nm²", "note": "0.9 per nm²; no bond to the surface; counted from a metastable form of the clean slab; counted from the monomer, though its vapour can be largely dimers; the search also met a lower product of a reaction, at -4.66 eV in r²SCAN+rVV10; its class is unchecked against measurements; its own record has a doubt", "r²SCAN+rVV10": -0.4, "rev-vdW-DF2": -0.36, "RPBE-D3": -0.44, "HSE06-D3": -0.46}], "agreement": {"margin": 0.05, "all methods": {"on_each_member's_sign": {"agree": 3, "disagree": 0}, "on_each_pair's_order": {"agree": 3, "disagree": 0}}, "rev-vdW-DF2 against r²SCAN+rVV10": {"on_each_member's_sign": {"agree": 3, "disagree": 0}, "on_each_pair's_order": {"agree": 3, "disagree": 0}, "mean_difference": 0.197, "mean_absolute_difference_as_percent_of_the_mean_size": 18.8, "mean_absolute_difference_in_changes_between_members_as_percent_of_their_mean_size": 22.4}, "RPBE-D3 against r²SCAN+rVV10": {"on_each_member's_sign": {"agree": 3, "disagree": 0}, "on_each_pair's_order": {"agree": 3, "disagree": 0}, "mean_difference": 0.147, "mean_absolute_difference_as_percent_of_the_mean_size": 16.6, "mean_absolute_difference_in_changes_between_members_as_percent_of_their_mean_size": 28.4}, "HSE06-D3 against r²SCAN+rVV10": {"on_each_member's_sign": {"agree": 3, "disagree": 0}, "on_each_pair's_order": {"agree": 3, "disagree": 0}, "mean_difference": -0.133, "mean_absolute_difference_as_percent_of_the_mean_size": 12.7, "mean_absolute_difference_in_changes_between_members_as_percent_of_their_mean_size": 9.5}, "ωB97M-V against r²SCAN+rVV10": {"on_each_member's_sign": {"agree": 2, "disagree": 0}, "on_each_pair's_order": {"agree": 1, "disagree": 0}, "mean_difference": -0.11, "mean_absolute_difference_as_percent_of_the_mean_size": 8.0, "mean_absolute_difference_in_changes_between_members_as_percent_of_their_mean_size": 0.0}}}]}